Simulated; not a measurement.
{"material": "amorphous Si₈₁Ta₁₂Ti₇ oxide", "family": "silicate, aluminate and oxynitride glasses", "design": {"Al": 0, "Mg": 0, "Sr": 0, "La": 0, "Y": 0, "Sc": 0, "Ta": 12, "Ti": 7, "nitrogen": 0}, "nominal_atomic_percent": {"Si": 26.47, "Ta": 3.92, "Ti": 2.29, "O": 67.32}, "method": "One small cell of this glass, which a learned potential quenched from the melt. r²SCAN in the DFT code relaxed the atoms without spin, in a cell whose volume the potential had set, and HSE06 was run on the result. A gap lies between a cell's highest filled and lowest empty levels at Γ, so tail and defect states count. The formation energy is from the elements' crystals and O₂ and N₂ molecules, with no correction. The quench is many orders of magnitude faster than any real melt's, and the glass has no hydrogen or pores, so a deposited film may be denser or lighter. This composition may crystallise or unmix when it is really melted.", "check_against_measurements": "None of these values has been checked against measurements.", "atoms_in_the_cell": {"O": 54, "Si": 20, "Ta": 4, "Ti": 2}, "shows_crystalline_order": false, "formation_energy_ev_per_atom": -2.953, "r2scan_gap_ev": 4.072, "hse06_gap_ev": 5.366, "relaxation": {"converged": true, "steps": 9, "energy_change_ev": -0.16, "largest_force_left_ev_per_angstrom": 0.023}, "structure_from_the_learned_potential": {"cubic_cell_side_angstrom": 10.768, "positions_angstrom": {"O": [[5.981, 7.002, 1.294], [5.172, 0.059, 6.823], [7.555, 10.383, 3.624], [0.527, 3.347, 1.321], [7.255, 1.498, 7.84], [0.602, 4.161, 5.951], [5.124, 0.338, 4.108], [3.921, 5.569, 2.05], [9.645, 9.685, 1.076], [5.855, 0.111, 1.507], [8.508, 3.718, 1.751], [7.64, 4.258, 8.053], [0.164, 7.774, 10.57], [8.477, 7.393, 0.688], [8.948, 6.986, 7.423], [6.653, 6.052, 6.159], [8.927, 9.485, 6.403], [5.528, 0.514, 9.514], [6.826, 6.69, 9.45], [10.431, 10.561, 4.127], [5.851, 3.909, 1.341], [1.677, 9.763, 9.646], [1.723, 1.42, 8.528], [10.391, 0.622, 9.983], [8.828, 4.147, 5.672], [8.459, 1.524, 5.566], [1.816, 1.801, 2.983], [2.923, 0.485, 5.498], [4.092, 5.098, 7.548], [3.943, 8.946, 5.13], [1.872, 1.179, 0.404], [3.263, 3.152, 1.328], [10.063, 2.681, 7.888], [0.214, 8.471, 7.887], [6.775, 2.065, 2.958], [6.542, 9.046, 10.509], [4.964, 2.566, 7.766], [1.631, 4.227, 8.636], [10.495, 7.673, 2.493], [2.114, 9.823, 3.431], [7.001, 4.588, 3.695], [1.892, 7.322, 4.069], [9.664, 1.394, 1.683], [5.169, 4.065, 5.43], [0.63, 1.451, 5.893], [10.189, 3.069, 3.698], [10.457, 7.772, 5.316], [10.513, 5.599, 3.97], [2.888, 3.066, 6.378], [3.951, 8.142, 2.603], [5.392, 6.486, 3.962], [7.889, 0.543, 10.68], [2.215, 7.198, 9.074], [4.029, 4.884, 10.346]], "Si": [[6.96, 7.521, 0.092], [9.833, 8.179, 6.756], [4.869, 6.825, 2.463], [6.411, 10.642, 10.746], [4.319, 3.656, 6.747], [6.078, 5.3, 4.835], [1.245, 0.562, 9.804], [4.355, 10.52, 5.425], [6.327, 0.511, 3.032], [2.977, 8.531, 3.847], [7.022, 3.569, 2.439], [0.268, 7.122, 3.942], [1.018, 8.328, 9.293], [10.222, 4.258, 4.83], [9.39, 0.378, 0.462], [9.9, 2.937, 2.11], [1.864, 2.39, 1.467], [4.309, 4.337, 1.101], [9.902, 8.1, 1.037], [5.694, 1.116, 7.988]], "Ta": [[8.443, 2.795, 7.057], [1.392, 0.597, 4.335], [1.166, 2.73, 7.19], [2.923, 5.443, 8.957]], "Ti": [[8.823, 10.652, 4.956], [7.452, 6.033, 7.812]]}}, "structure_relaxed_by_dft": {"cubic_cell_side_angstrom": 10.768, "positions_angstrom": {"O": [[5.988, 6.985, 1.306], [5.197, 0.035, 6.817], [7.598, 10.402, 3.56], [0.491, 3.338, 1.303], [7.287, 1.468, 7.839], [0.57, 4.159, 5.936], [5.168, 0.283, 4.118], [3.93, 5.557, 2.097], [9.583, 9.673, 1.107], [5.822, 0.099, 1.503], [8.481, 3.695, 1.722], [7.608, 4.267, 8.027], [0.142, 7.821, 10.561], [8.493, 7.348, 0.708], [8.97, 6.926, 7.39], [6.668, 6.061, 6.143], [8.866, 9.437, 6.364], [5.537, 0.47, 9.503], [6.832, 6.692, 9.462], [10.459, 10.576, 4.186], [5.819, 3.886, 1.323], [1.652, 9.789, 9.612], [1.633, 1.476, 8.552], [10.357, 0.611, 10.021], [8.806, 4.133, 5.669], [8.553, 1.487, 5.588], [1.799, 1.806, 2.966], [2.966, 0.509, 5.468], [4.169, 5.105, 7.566], [3.934, 8.928, 5.15], [1.857, 1.167, 0.402], [3.219, 3.172, 1.303], [10.054, 2.726, 7.891], [0.155, 8.5, 7.887], [6.748, 2.067, 2.963], [6.605, 9.044, 10.548], [5.001, 2.534, 7.754], [1.681, 4.302, 8.627], [10.526, 7.693, 2.493], [2.123, 9.798, 3.46], [6.987, 4.593, 3.66], [1.908, 7.287, 4.062], [9.662, 1.375, 1.734], [5.216, 4.042, 5.442], [0.717, 1.481, 5.89], [10.157, 3.093, 3.687], [10.491, 7.793, 5.313], [10.473, 5.616, 3.96], [2.913, 3.111, 6.431], [3.97, 8.134, 2.617], [5.377, 6.486, 3.989], [7.863, 0.591, 10.732], [2.185, 7.231, 9.034], [3.991, 4.951, 10.377]], "Si": [[6.983, 7.5, 0.106], [9.802, 8.165, 6.738], [4.883, 6.814, 2.48], [6.415, 10.634, 10.76], [4.37, 3.654, 6.767], [6.097, 5.298, 4.832], [1.2, 0.574, 9.806], [4.375, 10.499, 5.425], [6.335, 0.499, 3.012], [2.991, 8.498, 3.861], [7.001, 3.559, 2.415], [0.277, 7.126, 3.942], [0.988, 8.35, 9.272], [10.186, 4.275, 4.82], [9.363, 0.372, 0.504], [9.873, 2.934, 2.103], [1.827, 2.39, 1.446], [4.282, 4.348, 1.104], [9.893, 8.1, 1.049], [5.73, 1.082, 7.985]], "Ta": [[8.453, 2.797, 7.052], [1.423, 0.585, 4.317], [1.174, 2.759, 7.153], [2.958, 5.501, 8.931]], "Ti": [[8.816, 10.634, 4.938], [7.453, 6.032, 7.805]]}}, "run_times": ["a learned potential's quench at 7 K/ps in LAMMPS, 4 melts to a run, 4 runs (401 atoms): 3,520 to 3,605 s each on 4 vCPUs (AMD EPYC).", "a learned potential's quench of 6 small cells in LAMMPS (80 atoms): 191 s on 4 vCPUs (AMD EPYC).", "r²SCAN relaxation, 6 runs (79 to 80 atoms): 71 to 114 s each on 16 vCPUs (Intel Xeon).", "r²SCAN single point, 6 runs (79 to 80 atoms): 8 to 13 s each on 16 vCPUs (Intel Xeon).", "HSE06 single point, 6 runs (79 to 80 atoms): 19 to 44 s each on 16 vCPUs (Intel Xeon)."]}